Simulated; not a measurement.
{"formula": "Zr5Sn3Sb", "space_group": "P6_3/mcm", "property": "Bader charges", "method": {"name": "r²SCAN, with Bader's analysis of the density", "program": "our DFT code", "known_error": "In our tests on over 100 crystals, our DFT code's and VASP's mean charges of an element differed by 0.01 e in the median, and by about 0.3 e at most, in perchlorates, where our DFT code's match a calculation with all the electrons."}, "notes": ["Sites are numbered by element in the order of the structure's list, and are given only where an element's atoms differ by 0.05 e or more.", "A Bader charge is not an oxidation state: in a salt it's usually smaller, and in an alloy it also counts how the atoms share the space.", "Our own script averages the atoms' charges, and gives any maximum of the density on a bond between two like atoms of a non-metal or metalloid to those atoms.", "Electrons between the atoms, as in an electride, count as an atom's unless the density has a maximum there.", "The values leave out spin–orbit coupling."], "structure": {"cell": {"a": 8.81, "c": 5.999}, "sites": [["Zr", "4d", "1/3", "2/3", 0], ["Zr", "6g", 0.2789, 0, 0.25], ["Sn", "6g", 0.6104, 0, 0.25], ["Sb", "2b", 0, 0, 0]], "relaxed_in": "r²SCAN", "starting_structure": "a guess, made by putting other elements into another crystal's structure, and relaxing or resizing it with learned potentials"}, "values": {"mean_charges_e": {"Zr": 1.13, "Sn": -1.52, "Sb": -1.12}, "charges_of_unlike_sites_e": {"Zr1": 0.97, "Zr2": 1.24}, "mean_basin_volumes_Å3": {"Zr": 17.2, "Sn": 29.8, "Sb": 26.0}}, "ground_state": {"method": "r²SCAN", "program": "our DFT code", "energy_above_hull_meV_per_atom": 11, "magnetic_order": "none"}, "notes_on_the_results": {"notes": ["The remaining notes are on the crystal's structure and ground state.", "The crystal lies 11 meV per atom above another structure of this formula, one from our own calculations in space group Cmcm."]}, "run_times": {"this_property": ["Our DFT code, r²SCAN single point with Bader charges (18 atoms, 324 k-points): 16 s on 16 vCPUs (AMD EPYC)."]}}